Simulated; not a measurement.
{"formula": "Zr5SnP2", "space_group": "I4/mcm", "property": "Bader charges", "method": {"name": "r²SCAN, with Bader's analysis of the density", "program": "our DFT code", "known_error": "In our tests on over 100 crystals, our DFT code's and VASP's mean charges of an element differed by 0.01 e in the median, and by about 0.3 e at most, in perchlorates, where our DFT code's match a calculation with all the electrons."}, "notes": ["Sites are numbered by element in the order of the structure's list, and are given only where an element's atoms differ by 0.05 e or more.", "A Bader charge is not an oxidation state: in a salt it's usually smaller, and in an alloy it also counts how the atoms share the space.", "Our own script averages the atoms' charges, and gives any maximum of the density on a bond between two like atoms of a non-metal or metalloid to those atoms.", "Electrons between the atoms, as in an electride, count as an atom's unless the density has a maximum there.", "The values leave out spin–orbit coupling."], "values": {"mean_charges_e": {"Zr": 1.13, "Sn": -1.91, "P": -1.86}, "charges_of_unlike_sites_e": {"Zr1": 1.06, "Zr2": 1.14}, "mean_basin_volumes_Å3": {"Zr": 16.9, "Sn": 30.8, "P": 21.2}}, "structure": {"cell": {"a": 7.062, "c": 12.641}, "sites": [["Zr", "4c", 0, 0, 0], ["Zr", "16l", 0.1575, 0.6575, 0.1384], ["Sn", "4a", 0, 0, 0.25], ["P", "8h", 0.3568, 0.8568, 0]], "relaxed_in": "r²SCAN", "starting_structure": "a guess, made by putting other elements into another crystal's structure, and relaxing or resizing it with learned potentials"}, "ground_state": {"method": "r²SCAN", "program": "our DFT code", "energy_above_hull_meV_per_atom": 0, "magnetic_order": "none"}, "run_times": {"this_property": ["Our DFT code, r²SCAN single point with Bader charges (16 atoms, 288 k-points): 47 s on 4 vCPUs (AMD EPYC)."]}}